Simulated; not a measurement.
{"reaction": "Ir(acac)(cod) + CH4 → IrH(acac)(CH3)(cod)", "what": "Oxidative addition in the gas: the metal inserts into the C–H bond of CH4.", "abbreviations": {"acac": "acetylacetonate, C5H7O2", "cod": "1,5-cyclooctadiene, C8H12"}, "about": "One reaction of two uncharged molecules in the gas. The first is a precursor for atomic layer or chemical vapour deposition, a fragment of one or the product of its earlier exchanges, and the other a co-reactant, etchant, by-product or radical that it may meet. Such reactions run where doses overlap, and are only analogues of those on a surface. The reaction was listed by rule, so the same pair may react faster in another way, and its molecules may never have been made. Each is taken as a monomer, though some, such as BH3 and many of Al's, dimerise. Formulas show which atoms are joined, and no multiple bonds.", "method": {"program": "PySCF 2.15.1, in Gaussian basis sets with density fitting. Elements beyond Kr have scalar-relativistic core potentials, and lighter ones no relativity.", "search": "The learned potential OrbMol-v2 searched each molecule's shapes, conformers and spins. It sought the path from random guesses with the bonds half made, and by drawing the free molecules together, and followed each saddle down on both sides. Isomers of one complex are taken to interconvert freely.", "structures": "The lowest few forms of each molecule and the lowest path's saddles were relaxed in ωB97X-D3(BJ), in def2-TZVP with def2-SVP on C and H. So were that path's intermediates, and the reactants' complex and the deepest one where the potential binds them by over 34 kJ/mol, in one whole spin. That functional also gave the harmonic vibrations (by finite differences), the dipoles, the Mayer bond orders and the Hirshfeld charges, whose free atoms are spherical, spin-restricted Hartree–Fock ones.", "energies": "Single points on those structures in def2-TZVPD, with no counterpoise correction. ωB97M-V is the main method, and each molecule has the spin that is lowest in it. Open shells are unrestricted, and so is a singlet saddle, pair's complex or molecule with a partly filled d shell, where ωB97X-D3(BJ) finds that lower. Those states were tested for stability only in that functional, from which the others start. The d⁰ molecules of Cr, Ru and Os were tested too, unless a doubt says otherwise, but are taken as open shells only where all four functionals prefer that by 8 kJ/mol or more, since exact exchange favours it. Other singlet molecules are restricted and untested. r²SCAN has no exact exchange, and usually puts barriers too low. Spin–orbit coupling is left out, but for the levels of free O, OH and halogen atoms, which are from separate first-order PBE0 runs in our DFT code.", "thermal_terms": "Ideal gases at 1 bar, of rigid rotors with unscaled harmonic vibrations, each in one conformer. The entropy of modes under about 100 cm⁻¹ is damped by Grimme's formula. All the methods share these terms.", "rates": "Transition-state theory from the free reactants over each saddle, with Eckart's tunnelling. That is in series with their meeting, as hard spheres 5 Å across, and with the products' parting, by detailed balance with such a meeting (or for a single product, with its falling apart at kT/h). They're forward rates, in the limit of high pressure, with any complex in a steady state. An error of 10 kJ/mol changes one eightfold at 300 °C. The shared entropies' error can be tenfold too, and isn't in the spread."}, "known_errors": ["Against measurements on small molecules, ωB97M-V missed three of our five marks. Its reaction enthalpies are off by 7 kJ/mol on average (8%) in 27 cases with no transition metal, which passed, and by 20 (24%) in 14 with one, which missed. Its 16 rates of abstraction are off threefold on average, which passed. Its 12 other rates are off twentyfold, and their changes between like cases by 106%, which missed. The worst are its only two of transition metals: Ti(NMe2)4 with NH3 is ten million times too slow, for no known reason, and Fe(CO)4 with H2, which changes spin, 20,000 times too fast. Its 20 activation energies are off by 7 kJ/mol (42%), which missed. In that order CCSD(T), which lacks that Ti case, is off by 6%, 16%, elevenfold, eightfold and 21%. Four more cases have no calculated rate. Nearly all the rates are of silanes and germanes, and none is of Mo, W, Ru, Rh or Ir, nor of an exchange between centres, a silylation, an addition to an oxo or a transfer of O.", "In 47 random cases with a rate, most of them small, a separate search from other random starts gave one over ten times higher in 1 (2%), by 300,000 times, and over ten times lower in 2.", "DFT refines only the potential's lowest saddle for a stage, unless that fails. "], "molecules": {"Ir(acac)(cod)": {"spin": "singlet", "charges_e": ["Ir +0.20"], "dipole_D": 1.87, "symmetry_number": 2}, "CH4": {"spin": "singlet", "reacting_bonds": ["C–H 1.10 Å, order 1.00"], "dipole_D": 0.0, "symmetry_number": 12}, "IrH(acac)(CH3)(cod)": {"spin": "singlet", "reacting_bonds": ["Ir–C 2.07 Å, order 0.98", "Ir–H 1.56 Å, order 0.87"], "charges_e": ["Ir +0.28"], "dipole_D": 2.14, "symmetry_number": 1}}, "the_parted_bond_in_the_product": "C–H 2.44 Å, order 0.03", "reaction_enthalpy_at_298_K_kJ_mol": {"ωB97M-V": 50.4, "PW6B95-D3(BJ)": 68.0, "PBE0-D3(BJ)": 57.6, "r²SCAN-D4": 47.3, "range": "20.7 kJ/mol, 37% of their mean size", "signs": "agree"}, "of_which_zero_point_kJ_mol": 6.6, "reaction_entropy_at_298_K_J_mol_K": -140.8, "ωB97M-V_reaction_free_energy_at_1_bar_kJ_mol": {"100 °C": 103.1, "200 °C": 117.3, "300 °C": 131.2, "400 °C": 145.0}, "paths": [{"whole_spin": "singlet", "tries": 160, "path": "The lowest found. A lower one may exist.", "stages": [{"saddle_between": "the reactants' complex and the product, by descents on the potential, whose saddle is like this one", "imaginary_mode_cm-1": "937i", "enthalpy_over_the_free_reactants_at_298_K_kJ_mol": {"ωB97M-V": 126.4, "PW6B95-D3(BJ)": 140.6, "PBE0-D3(BJ)": 124.3, "r²SCAN-D4": 117.3, "range": "23.3 kJ/mol, 18% of their mean size", "signs": "agree"}, "of_which_zero_point_kJ_mol": -1.0, "entropy_at_298_K_J_mol_K": -136.3, "parting": ["C–H 1.50 Å, order 0.41"], "forming": ["Ir–C 2.21 Å, order 0.65", "Ir–H 1.61 Å, order 0.58"], "charge_on_the_first_reactants_atoms_e": 0.02, "structure_Å": "Ir 0.00 0.00 0.00; C 3.20 -2.42 1.74; H 2.60 -3.33 1.87; H 3.22 -1.90 2.71; H 4.22 -2.69 1.45; C 2.52 -1.52 0.72; O 1.33 -1.19 1.05; C 3.21 -1.17 -0.44; H 4.22 -1.57 -0.54; C 2.73 -0.36 -1.49; C 3.63 -0.10 -2.68; H 3.76 0.99 -2.80; H 3.14 -0.47 -3.59; H 4.62 -0.58 -2.58; O 1.60 0.20 -1.55; C -0.86 -1.70 -0.90; H -0.12 -2.50 -1.01; C -1.39 -1.51 0.42; H -0.97 -2.17 1.20; C -2.79 -1.01 0.72; H -3.54 -1.78 0.49; H -2.85 -0.82 1.80; C -3.09 0.30 -0.03; H -3.59 0.10 -0.99; H -3.79 0.92 0.55; C -1.81 1.10 -0.29; H -1.74 2.05 0.25; C -1.08 1.02 -1.50; H -0.50 1.90 -1.79; C -1.39 0.06 -2.64; H -0.51 0.06 -3.30; H -2.23 0.45 -3.24; C -1.66 -1.38 -2.16; H -1.38 -2.08 -2.97; H -2.73 -1.54 -1.99; C 0.93 1.77 0.95; H 1.45 2.10 0.04; H -0.15 0.82 1.37; H 0.35 2.62 1.33; H 1.69 1.50 1.70"}]}], "rates": {"°C": [100, 200, 300, 400], "log10_rate_constant_cm3_per_molecule_and_s": {"ωB97M-V": [-31.0, -27.2, -24.6, -22.8], "PW6B95-D3(BJ)": [-33.0, -28.8, -25.9, -23.9], "PBE0-D3(BJ)": [-30.7, -27.0, -24.5, -22.7], "r²SCAN-D4": [-29.7, -26.2, -23.8, -22.1], "range": [3.3, 2.6, 2.1, 1.8]}, "ωB97M-V_log10_chance_per_collision": [-21.7, -18.0, -15.5, -13.7], "ωB97M-V_limited_at_300_°C_by": "a saddle", "ωB97M-V_tunnelling_factor_at_the_highest_saddle": [1.8, 1.4, 1.3, 1.2]}, "doubts": ["A single product has to lose its energy in collisions, so at a reactor's low pressure the rate can be far lower, or the product may fall apart in another way.", "Some of these results are doubtful; see the notes after them."], "notes_on_the_results": {"doubts": ["In ωB97X-D3(BJ) IrH(acac)(CH3)(cod) has a singlet form at least 62 kJ/mol lower, in which a new C–H bond has formed and a ligand has left the Ir, so it may not last."]}, "run_times": ["search over shapes, conformers and spins, with the learned potential OrbMol-v2, 2 runs (35 to 40 atoms): 185 to 302 s each on 16 vCPUs (AMD EPYC).", "ωB97X-D3(BJ) relaxations and vibrations, and single points in four functionals, in PySCF, 2 runs (35 to 40 atoms): 6,619 to 15,389 s each on 16 vCPUs (AMD EPYC).", "search over shapes, conformers and spins, with the learned potential OrbMol-v2 (5 atoms): 9 s on 4 vCPUs (Intel Xeon).", "ωB97X-D3(BJ) relaxations and vibrations, and single points in four functionals, in PySCF (5 atoms): 15 s on 4 vCPUs (AMD EPYC).", "search for a reaction's path, with the learned potential OrbMol-v2, 2 runs (40 atoms): 1,597 to 3,469 s each on 16 vCPUs (AMD EPYC, Intel Xeon).", "ωB97X-D3(BJ) saddle search and vibrations, and single points in four functionals, in PySCF (40 atoms): 8,929 s on 16 vCPUs (AMD EPYC)."]}